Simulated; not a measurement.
{"material": "Fm-3m Mg₂Sn(111) on R-3m SnSb₂Te₄(0001)", "family": "junctions of semiconductors and insulators", "design": {"substrate": "SnSb2Te4", "film": "Mg2Sn", "fit": 1}, "method": "One abrupt interface between two stoichiometric slabs in vacuum, at 0 K, with the film strained to the substrate. Indices are on the axes of each space group's standard setting. Each crystal was relaxed beforehand in r²SCAN+rVV10 in VASP. The learned potential PET-MAD ranked its faces and endings, and with D3 chose the arrangement, and but for magnetic metals and some other magnets set the film's thinning and inner displacements and each slab's far face, which DFT holds as they are. r²SCAN+rVV10 in our DFT code (PAW, 480 eV, dipole correction) relaxed up to 6 Å on each side of the interface, and the same atoms of each slab alone, for up to three pairs of endings. The values are those of the pair with the highest work of separation less the cost of its two cuts, which is the potential's less what the bare slabs gain in DFT. Band edges are those of the unstrained bulk crystals in HSE06, plus any spin–orbit shift from r²SCAN in VASP, lined up by the atoms' potentials in each slab's middle, and followed to the interface along any field there.", "check_against_measurements": {"summary": "The valence offsets were compared with published measurements on 103 pairs, whatever face was measured, and the conduction offsets on 40, many of them derived from measured gaps. They were 0.91 and 0.93 eV off (root mean square). Half of the valence offsets were within 0.38 eV, but 19 missed by over 1 eV, and the worst by 3.9 eV. Sorted afterwards, those with a face that is said to be made neutral by a partly filled plane, or with a warning of a field, did no better than predicting no change, and those with a gap of over 6 eV were about 1.2 eV off. The work and the dipole are unchecked. About a fifth of the library was added after this comparison: most of its magnets, ordered alloys and semimetals, every crystal of over 24 atoms, and those with Pr, Nd or a noble gas.", "properties": {"valence offset": {"bar": "missed, with a mean error in a change of 0.92 eV, against a bar of 0.35 and 1.76 for predicting no change", "least_change_taken_as_resolved": "0.95 eV"}, "conduction offset": {"bar": "missed, with a mean error in a change of 0.70 eV, against a bar of 0.35 and 1.42 for predicting no change", "least_change_taken_as_resolved": "0.95 eV"}}}, "known_limit": "Our DFT code often warns that a k-mesh, which is shifted off Γ, lacks the crystal's symmetry. For 107 bulk crystals with that warning, the HSE06 gaps were within 0.1 eV of VASP's. Its effect on the slabs is untested.", "warnings": ["Spin–orbit coupling may close or invert SnSb₂Te₄'s gap, which these edges don't allow for, so they may be out by a few tenths of an eV.", "Nothing tests how far the two crystals would react in time, or whether this interface could be grown. Other faces, endings or oxygen contents can give very different values."], "caution": "Some of these results are doubtful; see the notes after them.", "substrate": {"formula": "SnSb2Te4", "space_group": "R-3m", "lattice_lengths_A": [4.333, 4.333, 42.31], "face": "(0001)", "cells_in_the_ending": 1, "outer_planes_before_relaxing": "Te, Sb at 1.7 Å", "on_the_relaxed_bare_face": "each element's outermost atom lies at a depth of 0.0 Å for Te, 1.7 Å for Sb and 5.5 Å for Sn", "hse06_gap_eV": 0.22, "r2scan_rvv10_gap_without_spin_orbit_coupling_eV": 0.43, "spin_orbit_coupling_included": true, "bare_ionisation_energy_eV": 4.78, "bare_electron_affinity_eV": 4.56}, "film": {"formula": "Mg2Sn", "space_group": "Fm-3m", "lattice_lengths_A": [6.737, 6.737, 6.737], "face": "(111)", "cells_in_the_ending": 1, "outer_planes_before_relaxing": "Mg, Sn at 1.0 Å, Mg at 1.9 Å", "on_the_relaxed_bare_face": "each element's outermost atom lies at a depth of 0.0 Å for Mg and 0.6 Å for Sn", "note": "The lattice lengths are the unstrained crystal's, and the bare levels the strained film's.", "hse06_gap_eV": 0.04, "r2scan_rvv10_gap_without_spin_orbit_coupling_eV": 0.2, "spin_orbit_coupling_included": true, "bare_ionisation_energy_eV": 3.46, "bare_electron_affinity_eV": 3.42}, "fit": "7 cells of Mg₂Sn(111) on 9 of SnSb₂Te₄(0001), with [3-1-2] along [1-210], in 146.3 Å² and 252 atoms; the film is strained by +3.1% and +3.1% in the plane and −1.3% along its normal", "values": {"valence_offset_eV": 0.63, "conduction_offset_eV": 0.45, "work_of_separation_J_per_m2": 0.46, "shortest_distance_across_A": 2.88, "interface_dipole_eV": -0.69, "alignment": "a broken gap (type III), with the lower conduction edge in SnSb₂Te₄ and the higher valence edge in Mg₂Sn"}, "standard_errors": {"valence_offset_eV": 0.2, "conduction_offset_eV": 0.2, "interface_dipole_eV": 0.2}, "definitions": {"valence_offset_eV": "The film's valence edge less the substrate's.", "conduction_offset_eV": "The film's conduction edge less the substrate's.", "work_of_separation_J_per_m2": "The energy to part the interface into two relaxed slabs, with the film still strained.", "shortest_distance_across_A": "The shortest distance between an atom of the substrate and one of the film.", "interface_dipole_eV": "How far joining raises the film's levels against the substrate's, from where a common vacuum level puts them.", "standard_errors": "Rough allowances for tied endings, a field in a slab, charge in r²SCAN's bands or a semimetal's gap on the k-mesh. They aren't statistical, and leave out the method's own error."}, "search": ["the learned potential PET-MAD, with D3's dispersion, relaxed 32 placings, and has a work of separation of 0.57 J/m² for this one", "SnSb₂Te₄ ends, before relaxing and in one cell of its face, in Te, Sb at 1.7 Å", "Mg₂Sn ends, before relaxing and in one cell of its face, in Mg, Sn at 1.0 Å, Mg at 1.9 Å"], "other_endings": [], "bonding": "shortest distance across 2.88 Å (Mg–Te, the film's atom first); contacts within 1.17 times their covalent radii and 0.7 Å of both atoms' shortest: Mg–Te 4.8 per nm² at 2.88–3.06 Å", "structure": {"cell_A": [[12.999, 0.0, 0.0], [-6.499, 11.257, 0.0], [0.0, 0.0, 64.0]], "symbols": "Te Sb Te Sn Te Sb Te Te Sb Te Sn Te Sb Te Te Sb Te Sn Te Sb Te Te Sb Te Sn Te Sb Te Te Sb Te Sn Te Sb Te Te Sb Te Sn Te Sb Te Te Sb Te Sn Te Sb Te Te Sb Te Sn Te Sb Te Te Sb Te Sn Te Sb Te Te Sb Te Sn Te Sb Te Te Sb Te Sn Te Sb Te Te Sb Te Sn Te Sb Te Te Sb Te Sn Te Sb Te Te Sb Te Sn Te Sb Te Te Sb Te Sn Te Sb Te Te Sb Te Sn Te Sb Te Te Sb Te Sn Te Sb Te Te Sb Te Sn Te Sb Te Mg Sn Mg Mg Sn Mg Mg Sn Mg Mg Sn Mg Mg Sn Mg Mg Sn Mg Mg Sn Mg Mg Sn Mg Mg Sn Mg Mg Sn Mg Mg Sn Mg Mg Sn Mg Mg Sn Mg Mg Sn Mg Mg Sn Mg Mg Sn Mg Mg Sn Mg Mg Sn Mg Mg Sn Mg Mg Sn Mg Mg Sn Mg Mg Sn Mg Mg Sn Mg Mg Sn Mg Mg Sn Mg Mg Sn Mg Mg Sn Mg Mg Sn Mg Mg Sn Mg Mg Sn Mg Mg Sn Mg Mg Sn Mg Mg Sn Mg Mg Sn Mg Mg Sn Mg Mg Sn Mg Mg Sn Mg Mg Sn Mg Mg Sn Mg Mg Sn Mg Mg Sn Mg Mg Sn Mg", "substrate_atoms": 126, "positions_from_the_learned_potential_A": [[2.17, 1.25, 7.69], [0.0, 0.01, 9.35], [-0.0, 2.5, 11.33], [2.17, 1.25, 13.21], [0.0, 0.0, 15.09], [-0.0, 2.5, 17.06], [2.17, 1.25, 18.72], [0.0, 0.0, 21.8], [0.0, 2.5, 23.45], [2.17, 1.25, 25.43], [0.0, 0.0, 27.31], [0.02, 2.56, 29.26], [2.14, 1.09, 31.15], [2.11, 3.89, 32.92], [0.0, 5.01, 7.69], [-2.16, 3.76, 9.35], [-2.17, 6.26, 11.33], [0.0, 5.0, 13.21], [-2.17, 3.75, 15.09], [-2.17, 6.25, 17.06], [-0.0, 5.0, 18.72], [-2.17, 3.75, 21.8], [-2.17, 6.25, 23.45], [-0.0, 5.0, 25.43], [10.83, 3.75, 27.31], [-2.23, 6.25, 29.27], [0.04, 5.01, 31.16], [-0.03, 7.63, 32.91], [-2.16, 8.76, 7.69], [-4.33, 7.51, 9.35], [-4.33, 10.01, 11.33], [-2.17, 8.76, 13.21], [-4.33, 7.5, 15.09], [-4.33, 10.01, 17.06], [-2.17, 8.76, 18.72], [-4.33, 7.5, 21.8], [-4.33, 10.01, 23.45], [-2.17, 8.76, 25.43], [8.67, 7.5, 27.31], [-4.34, 10.05, 29.26], [-2.04, 8.81, 31.15], [-2.18, 11.26, 32.88], [6.5, 1.25, 7.69], [4.34, 0.01, 9.35], [4.33, 2.5, 11.33], [6.5, 1.25, 13.21], [4.33, 0.0, 15.09], [4.33, 2.5, 17.06], [6.5, 1.25, 18.72], [4.33, 0.0, 21.8], [4.33, 2.5, 23.45], [6.5, 1.25, 25.43], [4.33, 0.0, 27.31], [4.36, 2.49, 29.26], [6.36, 1.34, 31.15], [6.39, 3.67, 32.91], [4.33, 5.01, 7.69], [2.17, 3.76, 9.35], [2.16, 6.26, 11.33], [4.33, 5.0, 13.21], [2.17, 3.75, 15.09], [2.17, 6.25, 17.06], [4.33, 5.0, 18.72], [2.17, 3.75, 21.8], [2.17, 6.25, 23.45], [4.33, 5.0, 25.43], [2.17, 3.75, 27.31], [2.17, 6.26, 29.24], [4.24, 5.02, 31.17], [4.35, 7.5, 32.86], [2.17, 8.76, 7.69], [0.0, 7.51, 9.35], [-0.0, 10.01, 11.33], [2.17, 8.76, 13.21], [0.0, 7.5, 15.09], [-0.0, 10.01, 17.06], [2.17, 8.76, 18.72], [0.0, 7.5, 21.8], [0.0, 10.01, 23.45], [2.17, 8.76, 25.43], [0.0, 7.5, 27.31], [-0.03, 9.98, 29.27], [2.23, 8.82, 31.17], [2.28, 11.23, 32.91], [10.83, 1.25, 7.69], [8.67, 0.01, 9.35], [8.66, 2.5, 11.33], [10.83, 1.25, 13.21], [8.67, 0.0, 15.09], [8.67, 2.5, 17.06], [10.83, 1.25, 18.72], [8.67, 0.0, 21.8], [8.67, 2.5, 23.45], [10.83, 1.25, 25.43], [8.67, 0.0, 27.31], [8.69, 2.45, 29.27], [10.8, 1.22, 31.16], [10.82, 3.75, 32.79], [8.67, 5.01, 7.69], [6.5, 3.76, 9.35], [6.5, 6.26, 11.33], [8.67, 5.0, 13.21], [6.5, 3.75, 15.09], [6.5, 6.25, 17.06], [8.67, 5.0, 18.72], [6.5, 3.75, 21.8], [6.5, 6.25, 23.45], [8.67, 5.0, 25.43], [6.5, 3.75, 27.31], [6.49, 6.25, 29.24], [8.65, 5.03, 31.17], [8.56, 7.39, 32.92], [6.5, 8.76, 7.69], [4.34, 7.51, 9.35], [4.33, 10.01, 11.33], [6.5, 8.76, 13.21], [4.33, 7.5, 15.09], [4.33, 10.01, 17.06], [6.5, 8.76, 18.72], [4.33, 7.5, 21.8], [4.33, 10.01, 23.45], [6.5, 8.76, 25.43], [4.33, 7.5, 27.31], [4.34, 10.0, 29.25], [6.52, 8.65, 31.16], [-6.4, 11.22, 32.9], [-4.12, 9.1, 56.31], [7.02, 6.95, 55.74], [-3.19, 6.42, 54.68], [7.02, 6.96, 52.78], [-3.19, 6.42, 51.8], [-4.12, 9.1, 50.86], [-3.19, 6.42, 48.9], [-4.12, 9.1, 47.96], [7.02, 6.96, 47.02], [-4.12, 9.1, 45.06], [7.02, 6.96, 44.12], [-3.19, 6.42, 43.18], [7.02, 6.96, 41.22], [-3.19, 6.42, 40.28], [-4.11, 9.11, 39.28], [-3.18, 6.44, 37.34], [-4.09, 9.12, 36.39], [7.1, 6.94, 35.43], [4.23, 7.49, 56.31], [2.38, 5.35, 55.74], [5.17, 4.82, 54.68], [2.38, 5.35, 52.78], [5.16, 4.81, 51.8], [4.24, 7.49, 50.86], [5.16, 4.81, 48.9], [4.24, 7.49, 47.96], [2.38, 5.35, 47.02], [4.23, 7.49, 45.06], [2.38, 5.35, 44.12], [5.16, 4.81, 43.18], [2.38, 5.35, 41.22], [5.16, 4.81, 40.28], [4.24, 7.5, 39.3], [5.17, 4.81, 37.32], [4.24, 7.49, 36.39], [2.34, 5.31, 35.45], [7.95, 4.28, 56.31], [6.09, 2.13, 55.74], [8.88, 1.6, 54.68], [6.09, 2.14, 52.78], [8.88, 1.6, 51.8], [7.95, 4.28, 50.86], [8.88, 1.6, 48.9], [7.95, 4.28, 47.96], [6.09, 2.13, 47.02], [7.95, 4.28, 45.06], [6.09, 2.13, 44.12], [8.88, 1.6, 43.18], [6.09, 2.13, 41.22], [8.88, 1.6, 40.28], [7.96, 4.29, 39.31], [8.86, 1.59, 37.34], [7.96, 4.3, 36.44], [6.08, 2.16, 35.43], [-0.41, 5.89, 56.31], [10.73, 3.74, 55.74], [0.52, 3.21, 54.68], [10.74, 3.74, 52.78], [0.52, 3.21, 51.8], [-0.41, 5.89, 50.86], [0.52, 3.21, 48.9], [-0.41, 5.89, 47.96], [10.73, 3.74, 47.02], [-0.41, 5.89, 45.06], [10.73, 3.74, 44.12], [0.52, 3.21, 43.18], [10.73, 3.74, 41.22], [0.52, 3.21, 40.28], [-0.4, 5.88, 39.31], [0.54, 3.19, 37.34], [-0.39, 5.88, 36.45], [10.74, 3.74, 35.64], [3.31, 2.67, 56.31], [1.45, 0.52, 55.74], [-2.26, 11.25, 54.68], [1.45, 0.53, 52.78], [-2.26, 11.25, 51.8], [3.31, 2.67, 50.86], [-2.27, 11.25, 48.9], [3.31, 2.67, 47.96], [1.45, 0.53, 47.02], [3.31, 2.67, 45.06], [1.45, 0.53, 44.12], [-2.26, 11.25, 43.18], [1.45, 0.53, 41.22], [-2.26, 11.25, 40.28], [3.32, 2.66, 39.29], [-2.26, 11.25, 37.34], [3.32, 2.64, 36.4], [1.44, 0.5, 35.45], [0.52, 10.71, 56.31], [-1.34, 8.56, 55.74], [1.45, 8.03, 54.68], [-1.33, 8.57, 52.78], [1.45, 8.03, 51.8], [0.52, 10.71, 50.86], [1.45, 8.03, 48.9], [0.52, 10.71, 47.96], [-1.34, 8.57, 47.02], [0.52, 10.71, 45.06], [-1.34, 8.57, 44.12], [1.45, 8.03, 43.18], [-1.34, 8.57, 41.22], [1.45, 8.03, 40.28], [0.51, 10.72, 39.28], [1.45, 8.04, 37.33], [0.5, 10.73, 36.39], [-1.28, 8.57, 35.43], [11.66, 1.06, 56.31], [3.31, 10.17, 55.74], [6.09, 9.64, 54.68], [3.31, 10.18, 52.78], [6.09, 9.64, 51.8], [11.66, 1.06, 50.86], [6.09, 9.64, 48.9], [11.66, 1.06, 47.96], [3.31, 10.17, 47.02], [11.66, 1.06, 45.06], [3.31, 10.18, 44.12], [6.09, 9.64, 43.18], [3.31, 10.18, 41.22], [6.09, 9.64, 40.28], [11.66, 1.06, 39.31], [6.11, 9.63, 37.32], [11.65, 1.06, 36.45], [3.31, 10.24, 35.46]], "relaxed_positions_A": [[2.17, 1.25, 7.69], [0.0, 0.01, 9.35], [-0.0, 2.5, 11.33], [2.17, 1.25, 13.21], [0.0, 0.0, 15.09], [0.0, 2.5, 17.06], [2.17, 1.25, 18.72], [0.0, 0.0, 21.8], [0.0, 2.5, 23.45], [2.17, 1.25, 25.43], [0.0, 0.0, 27.31], [0.02, 2.54, 29.21], [2.14, 1.11, 31.15], [2.13, 3.87, 32.91], [0.0, 5.01, 7.69], [-2.16, 3.76, 9.35], [-2.17, 6.26, 11.33], [0.0, 5.0, 13.21], [-2.17, 3.75, 15.09], [-2.17, 6.25, 17.06], [0.0, 5.0, 18.72], [-2.17, 3.75, 21.8], [-2.17, 6.25, 23.45], [0.0, 5.0, 25.43], [10.83, 3.75, 27.31], [-2.22, 6.26, 29.21], [0.04, 5.02, 31.16], [0.0, 7.59, 32.9], [-2.16, 8.76, 7.69], [-4.33, 7.51, 9.35], [-4.33, 10.01, 11.33], [-2.17, 8.76, 13.21], [-4.33, 7.5, 15.09], [-4.33, 10.01, 17.06], [-2.17, 8.76, 18.72], [-4.33, 7.5, 21.8], [-4.33, 10.01, 23.45], [-2.17, 8.76, 25.43], [8.67, 7.5, 27.31], [-4.35, 10.03, 29.23], [-2.04, 8.81, 31.15], [-2.17, 11.26, 32.88], [6.5, 1.25, 7.69], [4.34, 0.01, 9.35], [4.33, 2.5, 11.33], [6.5, 1.25, 13.21], [4.33, 0.0, 15.09], [4.33, 2.5, 17.06], [6.5, 1.25, 18.72], [4.33, 0.0, 21.8], [4.33, 2.5, 23.45], [6.5, 1.25, 25.43], [4.33, 0.0, 27.31], [4.35, 2.5, 29.22], [6.38, 1.34, 31.15], [6.42, 3.7, 32.9], [4.33, 5.01, 7.69], [2.17, 3.76, 9.35], [2.16, 6.26, 11.33], [4.33, 5.0, 13.21], [2.17, 3.75, 15.09], [2.17, 6.25, 17.06], [4.33, 5.0, 18.72], [2.17, 3.75, 21.8], [2.17, 6.25, 23.45], [4.33, 5.0, 25.43], [2.17, 3.75, 27.31], [2.16, 6.26, 29.21], [4.25, 5.02, 31.18], [4.33, 7.5, 32.86], [2.17, 8.76, 7.69], [0.0, 7.51, 9.35], [-0.0, 10.01, 11.33], [2.17, 8.76, 13.21], [0.0, 7.5, 15.09], [0.0, 10.01, 17.06], [2.17, 8.76, 18.72], [0.0, 7.5, 21.8], [0.0, 10.01, 23.45], [2.17, 8.76, 25.43], [0.0, 7.5, 27.31], [-0.02, 9.98, 29.24], [2.22, 8.82, 31.18], [2.27, 11.24, 32.91], [10.83, 1.25, 7.69], [8.67, 0.01, 9.35], [8.66, 2.5, 11.33], [10.83, 1.25, 13.21], [8.67, 0.0, 15.09], [8.67, 2.5, 17.06], [10.83, 1.25, 18.72], [8.67, 0.0, 21.8], [8.67, 2.5, 23.45], [10.83, 1.25, 25.43], [8.67, 0.0, 27.31], [8.67, 2.46, 29.2], [10.8, 1.22, 31.16], [10.83, 3.75, 32.77], [8.67, 5.01, 7.69], [6.5, 3.76, 9.35], [6.5, 6.26, 11.33], [8.67, 5.0, 13.21], [6.5, 3.75, 15.09], [6.5, 6.25, 17.06], [8.67, 5.0, 18.72], [6.5, 3.75, 21.8], [6.5, 6.25, 23.45], [8.67, 5.0, 25.43], [6.5, 3.75, 27.31], [6.49, 6.25, 29.21], [8.64, 5.04, 31.16], [8.58, 7.4, 32.92], [6.5, 8.76, 7.69], [4.34, 7.51, 9.35], [4.33, 10.01, 11.33], [6.5, 8.76, 13.21], [4.33, 7.5, 15.09], [4.33, 10.01, 17.06], [6.5, 8.76, 18.72], [4.33, 7.5, 21.8], [4.33, 10.01, 23.45], [6.5, 8.76, 25.43], [4.33, 7.5, 27.31], [4.33, 10.01, 29.21], [6.52, 8.67, 31.18], [-6.43, 11.21, 32.88], [-4.11, 9.1, 56.26], [7.03, 6.95, 55.69], [-3.18, 6.42, 54.63], [7.04, 6.96, 52.73], [-3.18, 6.42, 51.75], [-4.11, 9.1, 50.81], [-3.18, 6.42, 48.85], [-4.11, 9.1, 47.91], [7.04, 6.96, 46.97], [-4.11, 9.1, 45.01], [7.04, 6.96, 44.07], [-3.18, 6.42, 43.13], [7.03, 6.96, 41.17], [-3.18, 6.42, 40.23], [-4.1, 9.11, 39.26], [-3.17, 6.44, 37.31], [-4.08, 9.13, 36.32], [7.08, 6.96, 35.51], [4.25, 7.49, 56.26], [2.39, 5.35, 55.69], [5.18, 4.81, 54.63], [2.39, 5.35, 52.73], [5.18, 4.81, 51.75], [4.25, 7.49, 50.81], [5.18, 4.81, 48.85], [4.25, 7.49, 47.91], [2.39, 5.35, 46.97], [4.25, 7.49, 45.01], [2.39, 5.35, 44.07], [5.18, 4.81, 43.13], [2.39, 5.35, 41.17], [5.18, 4.81, 40.23], [4.25, 7.49, 39.28], [5.18, 4.8, 37.29], [4.25, 7.5, 36.35], [2.37, 5.32, 35.52], [7.96, 4.28, 56.26], [6.11, 2.13, 55.69], [8.89, 1.6, 54.63], [6.11, 2.14, 52.73], [8.89, 1.6, 51.75], [7.96, 4.28, 50.81], [8.89, 1.6, 48.85], [7.96, 4.28, 47.91], [6.11, 2.13, 46.97], [7.96, 4.28, 45.01], [6.11, 2.13, 44.07], [8.89, 1.6, 43.13], [6.11, 2.13, 41.17], [8.89, 1.6, 40.23], [7.97, 4.28, 39.28], [8.87, 1.6, 37.31], [7.97, 4.3, 36.37], [6.1, 2.16, 35.49], [-0.39, 5.89, 56.26], [10.75, 3.74, 55.69], [0.54, 3.21, 54.63], [10.75, 3.74, 52.73], [0.54, 3.21, 51.75], [-0.39, 5.89, 50.81], [0.53, 3.21, 48.85], [-0.39, 5.89, 47.91], [10.75, 3.74, 46.97], [-0.39, 5.89, 45.01], [10.75, 3.74, 44.07], [0.54, 3.21, 43.13], [10.75, 3.74, 41.17], [0.54, 3.21, 40.23], [-0.39, 5.88, 39.27], [0.54, 3.19, 37.3], [-0.38, 5.88, 36.36], [10.75, 3.74, 35.65], [3.32, 2.67, 56.26], [1.46, 0.52, 55.69], [-2.25, 11.25, 54.63], [1.47, 0.53, 52.73], [-2.25, 11.25, 51.75], [3.32, 2.67, 50.81], [-2.25, 11.25, 48.85], [3.32, 2.67, 47.91], [1.46, 0.53, 46.97], [3.32, 2.67, 45.01], [1.46, 0.53, 44.07], [-2.25, 11.25, 43.13], [1.46, 0.53, 41.17], [-2.25, 11.25, 40.23], [3.33, 2.66, 39.26], [-2.25, 11.25, 37.31], [3.33, 2.64, 36.33], [1.45, 0.52, 35.51], [0.54, 10.71, 56.26], [-1.32, 8.56, 55.69], [1.47, 8.03, 54.63], [-1.32, 8.57, 52.73], [1.46, 8.03, 51.75], [0.54, 10.71, 50.81], [1.46, 8.03, 48.85], [0.54, 10.71, 47.91], [-1.32, 8.57, 46.97], [0.53, 10.71, 45.01], [-1.32, 8.57, 44.07], [1.46, 8.03, 43.13], [-1.32, 8.57, 41.17], [1.46, 8.03, 40.23], [0.52, 10.71, 39.26], [1.45, 8.04, 37.29], [0.51, 10.72, 36.32], [-1.3, 8.56, 35.49], [11.68, 1.06, 56.26], [3.32, 10.17, 55.69], [6.11, 9.64, 54.63], [3.32, 10.18, 52.73], [6.11, 9.64, 51.75], [11.68, 1.06, 50.81], [6.11, 9.64, 48.85], [11.68, 1.06, 47.91], [3.32, 10.17, 46.97], [11.68, 1.06, 45.01], [3.32, 10.17, 44.07], [6.11, 9.64, 43.13], [3.32, 10.17, 41.17], [6.11, 9.64, 40.23], [11.67, 1.06, 39.27], [6.12, 9.65, 37.29], [11.66, 1.06, 36.37], [3.31, 10.21, 35.52]], "largest_force_eV_per_A": 0.014}, "notes_on_the_results": {"warnings": ["r²SCAN all but closes Mg₂Sn's gap, so its edges are less sure.", "In r²SCAN's narrower gaps the two crystals' bands overlap, so charge that passes between them may make the offsets too small."]}, "run_times": ["structure search with the learned potential PET-MAD and D3 (252 atoms): 153 s on 16 vCPUs (Intel Xeon).", "r²SCAN+rVV10 potentials and edges of a bulk crystal in our DFT code, 2 runs (3 to 7 atoms): 4 to 6 s each on 16 vCPUs (AMD EPYC).", "HSE06 band edges of a bulk crystal in our DFT code, 2 runs (3 to 7 atoms): 6 to 11 s each on 16 vCPUs (AMD EPYC).", "r²SCAN+rVV10 relaxation of a slab in our DFT code (252 atoms): 943 s on 60 vCPUs (Intel Xeon).", "r²SCAN+rVV10 single point of a slab in our DFT code (252 atoms): 574 s on 60 vCPUs (Intel Xeon).", "r²SCAN+rVV10 relaxation of a slab in our DFT code, 2 runs (126 atoms): 95 to 165 s each on 16 vCPUs (AMD EPYC, Intel Xeon).", "r²SCAN+rVV10 single point of a slab in our DFT code, 2 runs (126 atoms): 98 to 300 s each on 16 vCPUs (Intel Xeon).", "r²SCAN+rVV10 relaxation of a slab in our DFT code, with no result as it stopped with an error, 2 runs: 477 to 683 s each on 16 vCPUs (Intel Xeon).", "r²SCAN+rVV10 single point of a slab in our DFT code, with no result as it stopped with an error, 2 runs: 401 to 1,135 s each on 16 vCPUs (Intel Xeon)."]}